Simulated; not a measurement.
{"formula": "Ra2PbF6", "space_group": "Immm", "property": "effective masses", "method": {"name": "r²SCAN without spin–orbit coupling or phonons, as the bare bands' conductivity masses, averaged over each edge's carriers at 300 K", "program": "Our DFT code and BoltzTraP2 26.3.1"}, "notes": ["A carrier's mass is the harmonic mean over directions.", "The distance to the next band is the least at one k-point, among the states within 0.1 eV of the edge.", "Spin–orbit coupling on its heavy atoms can change the masses markedly.", "Values are capped at 50 mₑ. A heavier mass is only rough, and the interpolation's noise can make it far too light.", "Coordinates of k are in the reciprocal axes of the conventional cell.", "The remaining notes are on the crystal's structure and ground state.", "Nearly all the compounds of Ra from which the hull is built are copies of like elements' compounds, so a missing competing phase is likelier than usual.", "Without spin–orbit coupling, the gap in r²SCAN of a halide of Tl or Pb is typically about 10% too narrow.", "With spin–orbit coupling a gap in r²SCAN is usually too narrow, so it needn't be nearer the real one than the gap without."], "caution": "Some of these results are doubtful; see the notes after them.", "values": {"electron_mass_mₑ": 0.98, "electron_masses_by_direction_mₑ": {"along a": 0.63, "along b": 0.76, "along c": 7.0}, "electron_density_of_states_mass_mₑ": 2.1, "effective_density_of_conduction_states_at_300_K_per_cm3": 7.8e+19, "conduction_bottom_at": "zone-boundary point k = (0, 0.5, 0.5)", "distance_to_the_next_conduction_band_eV": 1.01, "hole_mass_mₑ": 3.6, "hole_masses_by_direction_mₑ": {"along a": 1.7, "along b": 4.4, "along c": "over 50"}, "hole_density_of_states_mass_mₑ": 6.4, "effective_density_of_valence_states_at_300_K_per_cm3": 4.1e+20, "valence_top_at": "zone-boundary point k = (0.5, 0.5, 0)", "distance_to_the_next_valence_band_eV": 1.14}, "structure": {"cell": {"a": 4.418, "b": 6.243, "c": 13.159}, "sites": [["Ra", "4i", 0, 0, 0.3358], ["Pb", "2a", 0, 0, 0], ["F", "4h", 0, 0.2696, 0.5], ["F", "8l", 0, 0.2406, 0.159]], "relaxed_in": "r²SCAN", "starting_structure": "a guess, made by putting other elements into another crystal's structure, with its cell estimated from like compounds, by learned potentials and a fit to DFT's volumes"}, "ground_state": {"method": "r²SCAN", "program": "our DFT code", "energy_above_hull_meV_per_atom": 13, "magnetic_order": "none"}, "repeats": [{"of": "a calculation of effective masses", "report": ["Carrier masses, on the structure that our DFT code relaxed, by BoltzTraP2 on VASP's bands in r²SCAN without spin–orbit coupling, whose gap is 5.28 eV. They are averaged over the carriers in all of a band edge's valleys at 300 K, with one relaxation time. Below, k is in the reciprocal axes of the conventional cell.", "Electrons, whose edge lies at the zone-boundary point k = (0, 0.5, 0.5): 0.63 mₑ along a, 0.76 along b and 6.97 along c, with a harmonic mean of 0.98. Their density-of-states mass, with all bands and valleys, is 2.13 mₑ. At the edge's own wavevector, the next band lies 1.33 eV higher. Among the states within 0.1 eV of the edge, that vertical distance falls to about 1.01 eV.", "Holes, whose edge lies at the zone-boundary point k = (0.5, 0.5, 0): 1.68 mₑ along a, 4.41 along b and 12000 along c, with a harmonic mean of 3.65. Their density-of-states mass, with all bands and valleys, is 6.41 mₑ. At the edge's own wavevector, the next band lies 1.23 eV lower. Among the states within 0.1 eV of the edge, that vertical distance falls to about 1.12 eV.", "A mass over 50 mₑ is only rough, and the interpolation's noise can make it far too light.", "Each run chooses its own uniform k-mesh, which here has 320 points, so part of any difference from another run may be the mesh's."], "run_times": {"this_calculation": ["BoltzTraP2, band interpolation and Boltzmann transport (9 atoms, 2 bands, 502 irreducible k-points): 3 s on 4 vCPUs (AMD EPYC)."]}}], "notes_on_the_results": {"notes": ["Holes, whose edge lies at the zone-boundary point k = (0.5, 0.5, 0): 1.67 mₑ along a, 4.44 along b and 13000 along c, with a harmonic mean of 3.64. Their density-of-states mass, with all bands and valleys, is 6.40 mₑ. At the edge's own wavevector, the next band lies 1.24 eV lower. Among the states within 0.1 eV of the edge, that vertical distance falls to about 1.14 eV."], "on_the_method": {"known_error": "We have no test on bands as narrow as its holes', whose masses depend strongly on the functional, and whose real carriers often hop as small polarons."}}, "run_times": {"this_property": ["Our DFT code, r²SCAN single point with band energies, 2 runs (9 atoms, 48 k-points): 9 s (bands at 1 k-point) and 20 s (bands at 65 k-points) on 4 vCPUs (Intel Xeon).", "Our DFT code, r²SCAN single point with band energies, 4 runs (9 atoms, 48 k-points): from 13 s to 20 s (both of those: bands at 320 k-points) on 16 vCPUs (Intel Xeon), summing to 65 s.", "BoltzTraP2, band interpolation and Boltzmann transport (9 atoms, 2 bands, 502 irreducible k-points): 4 s on 4 vCPUs (AMD EPYC).", "Together these used 20 vCPU-minutes."]}}